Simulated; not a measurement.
{"material": "amorphous Si₇₈Sc₁₃Ti₉ oxide", "family": "silicate, aluminate and oxynitride glasses", "design": {"Al": 0, "Mg": 0, "Sr": 0, "La": 0, "Y": 0, "Sc": 13, "Ta": 0, "Ti": 9, "nitrogen": 0}, "nominal_atomic_percent": {"Si": 26.58, "Sc": 4.43, "Ti": 3.07, "O": 65.93}, "method": "One small cell of this glass, which a learned potential quenched from the melt. r²SCAN in the DFT code relaxed the atoms without spin, in a cell whose volume the potential had set, and HSE06 was run on the result. A gap lies between a cell's highest filled and lowest empty levels at Γ, so tail and defect states count. The formation energy is from the elements' crystals and O₂ and N₂ molecules, with no correction. The quench is many orders of magnitude faster than any real melt's, and the glass has no hydrogen or pores, so a deposited film may be denser or lighter. This composition may crystallise or unmix when it is really melted.", "check_against_measurements": "None of these values has been checked against measurements.", "atoms_in_the_cell": {"O": 52, "Sc": 4, "Si": 21, "Ti": 2}, "shows_crystalline_order": false, "formation_energy_ev_per_atom": -3.036, "r2scan_gap_ev": 3.117, "hse06_gap_ev": 4.456, "relaxation": {"converged": true, "steps": 16, "energy_change_ev": -0.198, "largest_force_left_ev_per_angstrom": 0.012}, "structure_from_the_learned_potential": {"cubic_cell_side_angstrom": 10.576, "positions_angstrom": {"O": [[4.027, 7.862, 8.189], [6.847, 6.698, 2.906], [1.688, 1.06, 3.582], [3.418, 3.536, 6.453], [5.154, 5.657, 1.15], [0.459, 9.094, 1.105], [8.624, 8.897, 6.17], [8.768, 9.939, 0.155], [8.822, 7.527, 1.3], [4.219, 1.503, 4.973], [9.283, 7.078, 3.902], [8.357, 1.954, 6.958], [3.874, 3.853, 9.826], [8.936, 2.216, 1.162], [0.283, 9.706, 4.206], [9.84, 0.528, 8.477], [2.488, 8.151, 3.192], [8.247, 3.639, 3.095], [0.492, 7.756, 7.04], [3.463, 0.075, 1.831], [0.095, 2.992, 7.75], [1.992, 5.642, 2.258], [2.268, 9.748, 8.841], [4.259, 6.195, 3.569], [6.269, 7.973, 6.94], [5.755, 4.253, 3.384], [0.29, 3.639, 2.58], [2.142, 6.055, 4.884], [5.874, 9.768, 1.071], [9.678, 1.452, 3.517], [6.264, 1.755, 2.533], [5.743, 5.95, 8.749], [7.85, 9.2, 3.032], [6.953, 2.445, 4.936], [4.359, 0.366, 9.875], [2.183, 1.724, 9.707], [6.77, 3.693, 0.071], [1.178, 4.065, 9.974], [5.659, 2.249, 7.113], [2.566, 3.084, 1.382], [2.854, 3.676, 3.769], [0.151, 1.148, 5.951], [4.626, 5.996, 6.341], [3.616, 8.567, 0.16], [1.793, 7.167, 9.307], [3.351, 1.074, 7.448], [7.678, 1.438, 9.714], [10.448, 5.601, 8.352], [9.905, 7.927, 9.509], [7.518, 9.702, 8.448], [9.134, 3.768, 9.657], [6.651, 0.017, 6.16]], "Sc": [[10.154, 8.134, 5.326], [3.612, 1.712, 3.167], [7.361, 0.074, 1.865], [1.654, 9.727, 2.501]], "Si": [[8.215, 7.627, 2.84], [2.478, 3.186, 10.305], [6.784, 2.986, 3.451], [5.19, 6.94, 7.555], [8.108, 2.826, 10.432], [6.916, 1.616, 6.298], [8.481, 0.091, 9.276], [9.918, 1.645, 7.269], [4.364, 9.965, 0.626], [9.509, 2.786, 2.595], [0.356, 7.146, 8.503], [2.924, 8.309, 9.269], [4.151, 2.065, 6.472], [10.524, 4.114, 8.914], [9.705, 8.556, 0.409], [5.591, 5.744, 2.702], [0.297, 0.738, 4.395], [2.652, 6.615, 3.407], [1.86, 4.043, 2.528], [3.044, 0.592, 8.936], [7.264, 9.251, 6.894]], "Ti": [[3.524, 4.954, 5.336], [5.406, 4.805, 10.138]]}}, "structure_relaxed_by_dft": {"cubic_cell_side_angstrom": 10.576, "positions_angstrom": {"O": [[4.042, 7.894, 8.218], [6.88, 6.656, 2.83], [1.655, 1.036, 3.607], [3.441, 3.58, 6.417], [5.114, 5.553, 1.175], [0.525, 8.982, 1.059], [8.6, 9.018, 6.18], [8.834, 9.883, 0.182], [8.885, 7.445, 1.274], [4.199, 1.489, 4.999], [9.269, 7.089, 3.906], [8.294, 1.879, 7.015], [3.842, 3.794, 9.817], [9.128, 2.518, 1.137], [0.187, 9.706, 4.077], [9.858, 0.572, 8.52], [2.503, 8.17, 3.317], [8.28, 3.713, 3.211], [0.475, 7.763, 6.972], [3.417, 0.089, 1.823], [0.097, 2.973, 7.623], [2.046, 5.698, 2.301], [2.236, 9.741, 8.813], [4.326, 6.215, 3.585], [6.345, 7.948, 7.056], [5.782, 4.229, 3.442], [0.333, 3.76, 2.773], [2.275, 6.004, 4.922], [5.815, 9.74, 1.065], [9.678, 1.505, 3.468], [6.449, 1.78, 2.469], [5.692, 5.939, 8.831], [7.869, 9.173, 2.939], [6.932, 2.365, 4.941], [4.312, 0.349, 9.856], [2.119, 1.691, 9.749], [6.797, 3.706, 0.057], [1.136, 4.058, 9.857], [5.618, 2.26, 7.133], [2.454, 3.137, 1.354], [2.934, 3.664, 3.731], [0.046, 1.052, 5.921], [4.7, 6.018, 6.392], [3.543, 8.582, 0.174], [1.776, 7.158, 9.25], [3.267, 1.142, 7.466], [7.733, 1.397, 9.932], [10.442, 5.595, 8.229], [9.894, 7.893, 9.444], [7.53, 9.771, 8.491], [9.075, 3.748, 9.452], [6.539, 10.571, 6.23]], "Sc": [[10.076, 8.193, 5.312], [3.501, 1.693, 3.237], [7.343, 0.028, 1.781], [1.642, 9.662, 2.477]], "Si": [[8.242, 7.599, 2.791], [2.413, 3.18, 10.285], [6.849, 2.971, 3.474], [5.21, 6.955, 7.627], [8.169, 2.882, 10.439], [6.856, 1.581, 6.328], [8.529, 0.096, 9.341], [9.875, 1.612, 7.247], [4.314, 9.973, 0.621], [9.553, 2.911, 2.654], [0.356, 7.139, 8.421], [2.891, 8.314, 9.269], [4.118, 2.093, 6.491], [10.497, 4.104, 8.779], [9.752, 8.47, 0.373], [5.626, 5.697, 2.706], [0.235, 0.717, 4.353], [2.716, 6.636, 3.458], [1.894, 4.105, 2.56], [2.992, 0.589, 8.941], [7.255, 9.285, 6.953]], "Ti": [[3.706, 4.966, 5.303], [5.376, 4.744, 10.158]]}}, "run_times": ["a learned potential's quench at 7 K/ps in LAMMPS, 4 melts to a run, 4 runs (399 atoms): 3,523 to 4,602 s each on 4 vCPUs (AMD EPYC).", "a learned potential's quench of 6 small cells in LAMMPS (79 atoms): 193 s on 4 vCPUs (AMD EPYC).", "r²SCAN relaxation, 6 runs (79 to 82 atoms): 66 to 145 s each on 16 vCPUs (Intel Xeon).", "r²SCAN single point, 6 runs (79 to 82 atoms): 7 to 21 s each on 16 vCPUs (Intel Xeon).", "HSE06 single point, 6 runs (79 to 82 atoms): 18 to 39 s each on 16 vCPUs (Intel Xeon)."]}